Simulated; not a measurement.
{"formula": "AgNb4P2S20", "space_group": "C2/c", "property": "orbital make-up of the electronic states", "method": {"name": "r²SCAN+rVV10, with Löwdin's projections of the states", "program": "our DFT code", "known_error": "In our tests on 61 crystals, our DFT code and VASP agreed within 0.05 eV on a centre and 1 point on a share nine times in ten, but another choice of orbitals often changes a share by 10 to 60% of itself, and typically moves a centre by 0.1 eV, or by 0.3 for an early metal's d and 0.7 for a metal's p."}, "notes": ["Our DFT code projects the states on free atoms' orbitals, made orthogonal by Löwdin's method, and our own script averages over energy, so counts and shares are approximate.", "A shell's centre is the mean energy of the middle 80% of its filled states, over all its element's atoms, and its marks are the means around their 10% and 90% points. Its count includes its share of the bonds, so a formally empty shell has one too.", "Energies are from the Fermi level, and states are counted down to −12 eV, or −17 for Nb 4d, P 3p and S 3p. A shell may have gaps between its marks, so its centre is a mean and needn't be a level. Weight in a distant band can pull a mark far out, and the centre too.", "Densities of states are of both spins, and are converged to about 5%, except beside narrow peaks and in dips. Those at the Fermi level are averaged over about 0.1 eV, so beside a steep edge they take in its tail.", "The rest of the states lies in shells that aren't named, such as most elements' outer s, or in no orbital, as between the atoms. Most metals' empty p shells aren't projected on, so their neighbours' counts and shares take in part of that weight."], "caution": "The crystal's structure or ground state is in some doubt; see the notes after the results.", "structure": {"cell": {"a": 24.586, "b": 7.541, "c": 13.011, "beta": 93.57}, "sites": [["Ag", "4a", 0, 0, 0], ["Nb", "8f", 0.1399, 0.4326, 0.2188], ["Nb", "8f", 0.1405, 0.4407, 0.503], ["P", "8f", 0.1017, 0.0977, 0.3595], ["S", "8f", 0.047, 0.0987, 0.8551], ["S", "8f", 0.0682, 0.3777, 0.6322], ["S", "8f", 0.0683, 0.3709, 0.0714], ["S", "8f", 0.0679, 0.3518, 0.3534], ["S", "8f", 0.1465, 0.0947, 0.2332], ["S", "8f", 0.1497, 0.1047, 0.4932], ["S", "8f", 0.1566, 0.3366, 0.8611], ["S", "8f", 0.2118, 0.4576, 0.3693], ["S", "8f", 0.2108, 0.3623, 0.0974], ["S", "8f", 0.2116, 0.3795, 0.6408]], "relaxed_in": "r²SCAN+rVV10", "starting_structure": "a guess, made by putting other elements into another crystal's structure, and relaxing or resizing it with learned potentials"}, "values": {"filled_shells": {"Ag 4d": {"electrons_per_atom": 9.8, "centre_eV": -3.48, "lower_mark_eV": -4.7, "upper_mark_eV": -2.3}, "Nb 4d": {"electrons_per_atom": 4.0, "centre_eV": null, "lower_mark_eV": null, "upper_mark_eV": -0.7}, "P 3p": {"electrons_per_atom": 2.8, "centre_eV": null, "lower_mark_eV": null, "upper_mark_eV": -4.3}, "S 3p": {"electrons_per_atom": 4.3, "centre_eV": -3.76, "lower_mark_eV": -7.0, "upper_mark_eV": -1.3}}, "states_at_the_fermi_level_per_eV_per_atom": 0.12, "mean_states_per_eV_per_atom_in_ranges_from_the_fermi_level": {"−1.5 to 0 eV": 0.36, "−0.3 to 0 eV": 0.18, "0 to 0.3 eV": 0.12, "0 to 1.5 eV": 0.025}, "shares_at_the_fermi_level_percent": {"Nb 4d": 67, "S 3p": 29, "the rest": 4}, "states_at_the_fermi_level_per_eV_per_atom_of_its_element": {"Ag 4d": 0.003, "Nb 4d": 0.54, "P 3p": 0.003, "S 3p": 0.047}}, "ground_state": {"method": "r²SCAN+rVV10", "program": "our DFT code", "energy_above_hull_meV_per_atom": 0, "magnetic_order": "ferromagnetic", "kind_of_order_is_decided_in_this_method": false}, "notes_on_the_results": {"notes": ["Part of Nb 4d lies far down, among the s bands, which pull its lower mark down to −10.3 eV, and can pull its centre too, which comes out at −3.61 eV, so neither is given as a value.", "Part of P 3p lies far down, among the s bands, which pull its lower mark down to −13.7 eV, and can pull its centre too, which comes out at −8.45 eV, so neither is given as a value.", "Within 1.5 eV of the Fermi level the density of states, per eV and atom and averaged over about 0.1 eV, is highest (0.63) at −1.15 eV. Unaveraged, it is under 0.002, as in a gap or a very light band, from about +0.28 to +1.52 eV.", "The remaining notes are on the crystal's structure and ground state.", "The magnetic order is undecided, since a rougher run with opposed spins, which are slight within the atomic spheres, ended near or below parallel spins and wasn't followed up. DFT often gives a metal weak moments that the real one lacks, so this one's may not be real.", "The ground state's Fermi level lies about 0.3 eV below a gap of about 1.3 eV, with 2 holes between them for every 54 atoms."]}, "run_times": {"this_property": ["Our DFT code, r²SCAN+rVV10 single point with density of states (54 atoms, 75 k-points, 405-point k-mesh for the density of states, spin-polarised): 15 min on 16 vCPUs (AMD EPYC)."]}}